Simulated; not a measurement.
{"material": "Fm-3m NbN(100) on R3m InGaZnO₄(11-20)", "family": "metals on semiconductors and insulators", "design": {"substrate": "InGaZnO4", "film": "NbN", "fit": 1}, "method": "One abrupt interface between two stoichiometric slabs in vacuum, at 0 K, with the film strained to the substrate. Indices are on the axes of each space group's standard setting. Each crystal was relaxed beforehand in r²SCAN+rVV10 in VASP. The learned potential PET-MAD ranked its faces and endings, and with D3 chose the arrangement, and but for magnetic metals and some other magnets set the film's thinning and inner displacements and each slab's far face, which DFT holds as they are. r²SCAN+rVV10 in our DFT code (PAW, 480 eV, dipole correction) relaxed up to 6 Å on each side of the interface, and the same atoms of each slab alone, for up to three pairs of endings. The values are those of the pair with the highest work of separation less the cost of its two cuts, which is the potential's less what the bare slabs gain in DFT. Band edges are those of the unstrained bulk crystals in HSE06, plus any spin–orbit shift from r²SCAN in VASP, lined up by the atoms' potentials in each slab's middle, and followed to the interface along any field there.", "check_against_measurements": {"summary": "The barriers were compared with published measurements on 249 pairs, whatever face was measured and with a pair's two barriers related by its measured gap, and were 0.45 eV off for electrons and 0.53 for holes (root mean square), with the largest misses on wide gaps. Their differences between two substrates under one metal beat predicting none, though for electrons only narrowly without the gaps of over 5 eV, but those between two metals on one substrate didn't: they were 0.44 eV off against 0.38, though 70% of those measured at 0.2 eV or more had the right sign. The works were compared with those of 62 pairs, mostly from liquid drops on ceramics or glass and then raised by 28% (the median by which the solid metals' calculated surface energies exceed their liquids' measured surface tensions), and were 0.76 J/m² too high on average, most of all on nitrides, SiC and diamond, and their differences were worse than predicting none (1.04 against 0.54 J/m²). The dipole is unchecked. Where two metals' barriers were calculated to differ by 0.65 eV or more, the measured difference was typically a third of that, so a ranking of metals is the calculation's, and may not hold in real contacts. The 25 electron barriers that were calculated at 0.6 eV or less, with 1.5 eV or more for holes, were 0.5 eV too low on average. About a fifth of the library was added after this comparison: most of its magnets, ordered alloys and semimetals, every crystal of over 24 atoms, and those with Pr, Nd or a noble gas. Eleven electron barriers with those metals, seven of them Cr's, were then 0.77 eV off, or 0.43 without Cr on BN, which was 2.2 eV too low. Three more were stopped unfinished.", "properties": {"electron barrier": {"bar": "missed, with an error in a change of substrate of 0.63 eV, against a bar of 0.40 and 1.31 for predicting no change", "least_change_taken_as_resolved": "0.65 eV"}, "hole barrier": {"bar": "missed, with an error in a change of substrate of 0.80 eV, against a bar of 0.40 and 1.71 for predicting no change", "least_change_taken_as_resolved": "0.8 eV"}}, "failed": {"a barrier's change between two metals on one substrate": "an error of 0.44 eV, against a bar of 0.40 and 0.38 for predicting no change", "work of separation": "an error in a change of 1.04 J/m², against a bar of 0.45 and 0.54 for predicting no change"}}, "known_limit": "Against measurements of liquid metals on crystals with a gap, this method's works of separation did worse than predicting no change. They are those of ideal, clean faces, and can be many times the measured ones, above all on diamond, SiC and nitrides. Our DFT code often warns that a k-mesh, which is shifted off Γ, lacks the crystal's symmetry. For 107 bulk crystals with that warning, the HSE06 gaps were within 0.1 eV of VASP's. Its effect on the slabs is untested.", "warnings": ["InGaZnO₄ is a small ordered cell, which stands for a crystal whose mixed atoms are usually disordered. Its gap and band edges may differ from a random one's by a few tenths of an eV.", "Nothing tests how far the two crystals would react in time, or whether this interface could be grown. Other faces, endings or oxygen contents can give very different values."], "caution": "Some of these results are doubtful; see the notes after them.", "substrate": {"formula": "InGaZnO4", "space_group": "R3m", "lattice_lengths_A": [3.31, 3.31, 25.721], "face": "(11-20)", "cells_in_the_ending": 1, "outer_planes_before_relaxing": "InGaZnO₄, InGaZnO₄ at 1.7 Å", "on_the_relaxed_bare_face": "each element's outermost atom lies at a depth of 0.0 Å for O, 0.3 Å for In, 0.3 Å for Ga and 0.4 Å for Zn", "hse06_gap_eV": 2.99, "r2scan_rvv10_gap_without_spin_orbit_coupling_eV": 1.71, "spin_orbit_coupling_included": true, "bare_ionisation_energy_eV": 7.15, "bare_electron_affinity_eV": 4.16}, "film": {"formula": "NbN", "space_group": "Fm-3m", "lattice_lengths_A": [4.404, 4.404, 4.404], "face": "(100)", "cells_in_the_ending": 1, "outer_planes_before_relaxing": "NbN, NbN at 2.2 Å", "on_the_relaxed_bare_face": "each element's outermost atom lies at a depth of 0.0 Å for N and 0.4 Å for Nb", "note": "The lattice lengths are the unstrained crystal's, and the bare levels the strained film's.", "bare_work_function_eV": 3.12}, "fit": "10 cells of NbN(100) on 2 of InGaZnO₄(11-20), with [010] along [1-10-1], in 98.3 Å² and 274 atoms; the film is strained by +2.4% and −1.0% in the plane and +0.0% along its normal", "values": {"electron_barrier_eV": -0.13, "hole_barrier_eV": 3.12, "work_of_separation_J_per_m2": 2.07, "shortest_distance_across_A": 2.03, "interface_dipole_eV": -0.91}, "standard_errors": {"electron_barrier_eV": 0.2, "hole_barrier_eV": 0.2, "interface_dipole_eV": 0.2}, "definitions": {"electron_barrier_eV": "The substrate's conduction edge less the Fermi level.", "hole_barrier_eV": "The Fermi level less the substrate's valence edge.", "work_of_separation_J_per_m2": "The energy to part the interface into two relaxed slabs, with the film still strained.", "shortest_distance_across_A": "The shortest distance between an atom of the substrate and one of the film.", "interface_dipole_eV": "How far joining raises the film's levels against the substrate's, from where a common vacuum level puts them.", "standard_errors": "Rough allowances for tied endings, a field in a slab, charge in r²SCAN's bands or a semimetal's gap on the k-mesh. They aren't statistical, and leave out the method's own error."}, "search": ["the learned potential PET-MAD, with D3's dispersion, relaxed 32 placings, and has a work of separation of 1.89 J/m² for this one", "InGaZnO₄ ends, before relaxing and in one cell of its face, in InGaZnO₄, InGaZnO₄ at 1.7 Å", "NbN ends, before relaxing and in one cell of its face, in NbN, NbN at 2.2 Å"], "other_endings": [], "bonding": "shortest distance across 2.03 Å (N–Ga, the film's atom first); contacts within 1.17 times their covalent radii and 0.7 Å of both atoms' shortest: N–Ga 1.0 per nm² at 2.03 Å, Nb–O 8.1 per nm² at 2.09–2.54 Å, N–Zn 1.0 per nm² at 2.15 Å, N–In 1.0 per nm² at 2.39 Å, Nb–In 2.0 per nm² at 2.69–2.88 Å", "structure": {"cell_A": [[1.911, 8.574, 0.0], [-11.466, 0.0, 0.0], [0.0, 0.0, 43.2]], "symbols": "Zn In Ga O O O O Zn In Ga O O O O Zn In Ga O O O O Zn In Ga O O O O Zn In Ga O O O O Zn In Ga O O O O Zn In Ga O O O O Zn In Ga O O O O Zn In Ga O O O O Zn In Ga O O O O Zn In Ga O O O O Zn In Ga O O O O Zn In Ga O O O O Zn In Ga O O O O Zn In Ga O O O O Zn In Ga O O O O Zn In Ga O O O O Zn In Ga O O O O Zn In Ga O O O O Zn In Ga O O O O Zn In Ga O O O O Zn In Ga O O O O Nb N Nb N Nb N Nb N Nb N Nb N Nb N Nb N Nb N Nb N Nb N Nb N Nb N Nb N Nb N Nb N Nb N Nb N Nb N Nb N Nb N Nb N Nb N Nb N Nb N Nb N Nb N Nb N Nb N Nb N Nb N Nb N Nb N Nb N Nb N Nb N Nb N Nb N Nb N Nb N Nb N Nb N Nb N Nb N Nb N Nb N Nb N Nb N Nb N Nb N Nb N Nb N Nb N Nb N Nb N Nb N Nb N Nb N Nb N Nb N", "substrate_atoms": 154, "positions_from_the_learned_potential_A": [[-11.1, 0.28, 7.0], [-3.8, 3.44, 6.89], [-2.1, 6.02, 6.91], [-3.95, 5.73, 6.78], [-1.9, 7.83, 6.66], [-1.84, 4.18, 6.63], [0.31, 2.14, 6.74], [-0.9, 8.57, 8.29], [-0.93, 3.05, 8.31], [0.92, 6.09, 8.39], [-0.96, 6.1, 8.45], [1.03, 8.07, 8.27], [-4.85, 4.14, 8.62], [-2.82, 2.0, 8.3], [-9.53, 8.55, 10.05], [-3.82, 2.96, 10.06], [-1.92, 6.05, 10.07], [-3.82, 6.18, 10.04], [-1.86, 8.07, 10.0], [-1.95, 4.1, 10.03], [-0.02, 1.94, 10.03], [-2.87, 0.01, 11.69], [-0.96, 3.03, 11.69], [0.96, 6.06, 11.69], [-0.96, 6.07, 11.69], [0.96, 8.02, 11.69], [-4.78, 4.11, 11.69], [-2.87, 1.97, 11.69], [-0.0, 0.01, 13.35], [-3.82, 3.03, 13.35], [-1.91, 6.06, 13.35], [-3.82, 6.07, 13.35], [-1.91, 8.02, 13.35], [-1.91, 4.11, 13.35], [0.0, 1.97, 13.35], [-2.87, 0.01, 15.0], [-0.96, 3.03, 15.0], [0.96, 6.06, 15.0], [-0.96, 6.07, 15.0], [0.96, 8.02, 15.0], [-4.78, 4.11, 15.0], [-2.87, 1.97, 15.0], [-0.0, 0.01, 16.66], [-3.82, 3.03, 16.66], [-1.91, 6.06, 16.66], [-3.82, 6.07, 16.66], [-1.91, 8.02, 16.66], [-1.91, 4.11, 16.66], [0.0, 1.97, 16.66], [-2.87, 0.01, 18.31], [-0.96, 3.03, 18.31], [0.96, 6.06, 18.31], [-0.96, 6.07, 18.31], [0.96, 8.02, 18.31], [-4.78, 4.11, 18.31], [-2.87, 1.97, 18.31], [-11.46, 0.02, 19.93], [-3.79, 3.02, 19.91], [-1.9, 6.05, 19.92], [-3.8, 6.01, 19.96], [-1.92, 8.06, 19.97], [-1.87, 4.09, 20.08], [0.02, 2.0, 20.04], [-0.93, 8.52, 21.62], [-0.88, 3.04, 21.74], [0.98, 6.14, 21.68], [-0.94, 6.24, 21.53], [1.03, 8.12, 21.7], [-4.84, 4.0, 21.51], [-2.76, 1.94, 21.59], [-11.11, 0.02, 23.15], [-3.88, 2.97, 23.11], [-2.07, 5.96, 23.05], [-3.96, 5.87, 23.2], [-2.03, 7.81, 23.4], [-1.08, 4.49, 23.49], [0.32, 1.99, 23.34], [-5.37, 0.28, 7.0], [-9.53, 3.44, 6.89], [-7.84, 6.02, 6.91], [-9.68, 5.73, 6.78], [-7.63, 7.83, 6.66], [-7.58, 4.18, 6.63], [-5.42, 2.14, 6.74], [-6.64, 8.57, 8.29], [-6.66, 3.05, 8.31], [-4.81, 6.09, 8.39], [-6.7, 6.1, 8.45], [-4.71, 8.07, 8.27], [0.88, 4.14, 8.62], [-8.55, 2.0, 8.3], [-3.8, 8.55, 10.05], [-9.55, 2.96, 10.06], [-7.65, 6.05, 10.07], [-9.55, 6.18, 10.04], [-7.6, 8.07, 10.0], [-7.68, 4.1, 10.03], [-5.75, 1.94, 10.03], [-8.6, 0.01, 11.69], [-6.69, 3.03, 11.69], [-4.78, 6.06, 11.69], [-6.69, 6.07, 11.69], [-4.78, 8.02, 11.69], [-10.51, 4.11, 11.69], [-8.6, 1.97, 11.69], [-5.73, 0.01, 13.35], [-9.55, 3.03, 13.35], [-7.64, 6.06, 13.35], [-9.55, 6.07, 13.35], [-7.64, 8.02, 13.35], [-7.64, 4.11, 13.35], [-5.73, 1.97, 13.35], [-8.6, 0.01, 15.0], [-6.69, 3.03, 15.0], [-4.78, 6.06, 15.0], [-6.69, 6.07, 15.0], [-4.78, 8.02, 15.0], [-10.51, 4.11, 15.0], [-8.6, 1.97, 15.0], [-5.73, 0.01, 16.66], [-9.55, 3.03, 16.66], [-7.64, 6.06, 16.66], [-9.55, 6.07, 16.66], [-7.64, 8.02, 16.66], [-7.64, 4.11, 16.66], [-5.73, 1.97, 16.66], [-8.6, 0.01, 18.31], [-6.69, 3.03, 18.31], [-4.78, 6.06, 18.31], [-6.69, 6.07, 18.31], [-4.78, 8.02, 18.31], [-10.51, 4.11, 18.31], [-8.6, 1.97, 18.31], [-5.72, 0.01, 19.9], [-9.55, 3.05, 19.92], [-7.66, 6.05, 19.95], [-9.56, 6.13, 19.99], [-7.64, 8.04, 19.99], [-7.66, 4.1, 19.98], [-5.74, 1.96, 19.98], [-8.54, 0.04, 21.56], [-6.7, 2.97, 21.63], [-4.83, 5.96, 21.55], [-6.71, 6.02, 21.62], [-4.79, 7.94, 21.52], [-10.47, 4.21, 21.59], [-8.6, 2.01, 21.63], [-3.9, 8.4, 23.13], [-9.47, 3.26, 23.16], [-7.55, 6.09, 23.31], [-9.44, 6.27, 23.3], [-7.26, 8.04, 23.35], [-7.57, 4.13, 23.36], [-5.85, 1.76, 23.3], [-1.16, 2.8, 36.29], [-10.42, 2.38, 36.57], [-10.42, 2.38, 34.37], [-1.16, 2.8, 34.19], [-1.17, 2.81, 32.03], [-10.43, 2.38, 32.03], [-10.56, 2.24, 29.85], [-1.32, 2.63, 29.91], [-1.03, 2.74, 27.74], [-10.3, 2.31, 27.68], [-10.73, 2.17, 25.56], [-1.32, 2.63, 25.59], [-2.88, 5.38, 36.29], [-0.68, 4.95, 36.57], [-0.68, 4.95, 34.37], [-2.88, 5.38, 34.19], [-2.89, 5.38, 32.03], [-0.69, 4.95, 32.03], [-0.55, 4.72, 29.87], [-2.84, 5.18, 29.91], [-3.01, 5.44, 27.71], [-0.82, 4.91, 27.71], [-0.68, 4.73, 25.52], [-2.8, 5.3, 25.58], [-0.2, 7.09, 36.29], [-9.47, 6.66, 36.57], [-9.47, 6.66, 34.37], [-0.2, 7.09, 34.19], [-0.21, 7.09, 32.03], [-9.48, 6.66, 32.03], [-9.61, 6.53, 29.86], [-0.36, 6.91, 29.84], [-0.1, 6.97, 27.63], [-9.36, 6.58, 27.63], [-9.73, 6.4, 25.5], [-0.26, 6.94, 25.39], [-3.83, 1.09, 36.29], [-1.63, 0.66, 36.57], [-1.63, 0.66, 34.37], [-3.83, 1.09, 34.19], [-3.84, 1.09, 32.03], [-1.64, 0.66, 32.03], [-1.5, 0.42, 29.91], [-3.78, 0.89, 29.91], [-3.97, 1.15, 27.75], [-1.78, 0.63, 27.76], [-1.66, 0.47, 25.72], [-3.85, 1.03, 25.57], [-5.55, 3.66, 36.29], [-3.35, 3.23, 36.57], [-3.35, 3.23, 34.37], [-5.55, 3.66, 34.19], [-5.56, 3.66, 32.03], [-3.36, 3.23, 32.03], [-3.53, 3.06, 29.92], [-5.52, 3.8, 29.85], [-5.6, 3.46, 27.66], [-3.3, 3.24, 27.83], [-3.41, 3.08, 25.74], [-5.47, 3.67, 25.47], [-7.27, 6.23, 36.29], [-5.07, 5.81, 36.57], [-5.07, 5.8, 34.37], [-7.27, 6.23, 34.19], [-7.28, 6.23, 32.03], [-5.08, 5.81, 32.03], [-5.03, 5.91, 29.84], [-7.34, 6.08, 29.8], [-7.15, 6.21, 27.53], [-5.14, 5.6, 27.63], [-4.82, 5.85, 25.48], [-7.24, 6.09, 25.33], [-4.6, 7.95, 36.29], [-2.4, 7.52, 36.57], [-2.4, 7.52, 34.37], [-4.6, 7.95, 34.19], [-4.61, 7.95, 32.03], [-2.41, 7.52, 32.03], [-2.56, 7.36, 29.89], [-4.56, 8.07, 29.78], [-4.73, 7.78, 27.51], [-2.38, 7.51, 27.71], [-2.25, 7.54, 25.57], [-4.53, 7.97, 25.25], [-8.23, 1.95, 36.29], [-6.03, 1.52, 36.57], [-6.03, 1.52, 34.37], [-8.23, 1.95, 34.19], [-8.24, 1.95, 32.03], [-6.04, 1.52, 32.03], [-5.98, 1.6, 29.84], [-8.28, 1.8, 29.8], [-8.15, 1.85, 27.47], [-6.09, 1.32, 27.63], [-6.11, 1.59, 25.42], [-8.34, 1.83, 25.26], [-9.95, 4.52, 36.29], [-7.75, 4.09, 36.57], [-7.75, 4.09, 34.37], [-9.95, 4.52, 34.19], [-9.96, 4.52, 32.03], [-7.76, 4.09, 32.03], [-7.66, 3.9, 29.88], [-9.83, 4.33, 29.81], [-10.09, 4.48, 27.58], [-7.8, 4.03, 27.66], [-7.57, 3.84, 25.51], [-9.98, 4.26, 25.33], [-10.9, 0.23, 36.29], [-6.79, 8.38, 36.57], [-6.79, 8.38, 34.37], [-10.9, 0.23, 34.19], [-10.91, 0.23, 32.03], [-6.8, 8.38, 32.03], [-6.69, 8.18, 29.86], [-10.78, 0.04, 29.84], [-11.03, 0.22, 27.64], [-6.91, 8.35, 27.64], [-6.78, 8.29, 25.44], [-11.01, 0.0, 25.42]], "relaxed_positions_A": [[-11.1, 0.28, 7.0], [-3.8, 3.44, 6.89], [-2.1, 6.02, 6.91], [-3.95, 5.73, 6.78], [-1.9, 7.83, 6.66], [-1.84, 4.18, 6.63], [0.31, 2.14, 6.74], [-0.9, 8.57, 8.29], [-0.93, 3.05, 8.31], [0.92, 6.09, 8.39], [-0.96, 6.1, 8.45], [1.03, 8.07, 8.27], [-4.85, 4.14, 8.62], [-2.82, 2.0, 8.3], [-9.53, 8.55, 10.05], [-3.82, 2.96, 10.06], [-1.92, 6.05, 10.07], [-3.82, 6.18, 10.04], [-1.86, 8.07, 10.0], [-1.95, 4.1, 10.03], [-0.02, 1.94, 10.03], [-2.87, 0.01, 11.69], [-0.96, 3.03, 11.69], [0.96, 6.06, 11.69], [-0.96, 6.07, 11.69], [0.96, 8.02, 11.69], [-4.78, 4.11, 11.69], [-2.87, 1.97, 11.69], [0.0, 0.01, 13.35], [-3.82, 3.03, 13.35], [-1.91, 6.06, 13.35], [-3.82, 6.07, 13.35], [-1.91, 8.02, 13.35], [-1.91, 4.11, 13.35], [0.0, 1.97, 13.35], [-2.87, 0.01, 15.0], [-0.96, 3.03, 15.0], [0.96, 6.06, 15.0], [-0.96, 6.07, 15.0], [0.96, 8.02, 15.0], [-4.78, 4.11, 15.0], [-2.87, 1.97, 15.0], [0.0, 0.01, 16.66], [-3.82, 3.03, 16.66], [-1.91, 6.06, 16.66], [-3.82, 6.07, 16.66], [-1.91, 8.02, 16.66], [-1.91, 4.11, 16.66], [0.0, 1.97, 16.66], [-2.87, 0.01, 18.31], [-0.96, 3.03, 18.31], [0.96, 6.06, 18.31], [-0.96, 6.07, 18.31], [0.96, 8.02, 18.31], [-4.78, 4.11, 18.31], [-2.87, 1.97, 18.31], [-11.48, 0.04, 19.96], [-3.79, 3.01, 19.92], [-1.91, 6.05, 19.92], [-3.81, 6.0, 19.94], [-1.92, 8.04, 19.96], [-1.87, 4.1, 20.06], [0.02, 2.01, 20.03], [-0.95, 8.5, 21.66], [-0.88, 3.04, 21.77], [0.98, 6.13, 21.69], [-0.94, 6.21, 21.53], [1.01, 8.11, 21.7], [-4.83, 3.99, 21.54], [-2.76, 1.91, 21.56], [-11.14, 0.01, 23.19], [-3.89, 2.85, 23.12], [-2.09, 5.96, 23.06], [-3.97, 5.92, 23.18], [-2.03, 7.81, 23.39], [-1.13, 4.49, 23.52], [0.27, 1.98, 23.36], [-5.37, 0.28, 7.0], [-9.53, 3.44, 6.89], [-7.84, 6.02, 6.91], [-9.68, 5.73, 6.78], [-7.63, 7.83, 6.66], [-7.58, 4.18, 6.63], [-5.42, 2.14, 6.74], [-6.64, 8.57, 8.29], [-6.66, 3.05, 8.31], [-4.81, 6.09, 8.39], [-6.7, 6.1, 8.45], [-4.71, 8.07, 8.27], [0.88, 4.14, 8.62], [-8.55, 2.0, 8.3], [-3.8, 8.55, 10.05], [-9.55, 2.96, 10.06], [-7.65, 6.05, 10.07], [-9.55, 6.18, 10.04], [-7.6, 8.07, 10.0], [-7.68, 4.1, 10.03], [-5.75, 1.94, 10.03], [-8.6, 0.01, 11.69], [-6.69, 3.03, 11.69], [-4.78, 6.06, 11.69], [-6.69, 6.07, 11.69], [-4.78, 8.02, 11.69], [-10.51, 4.11, 11.69], [-8.6, 1.97, 11.69], [-5.73, 0.01, 13.35], [-9.55, 3.03, 13.35], [-7.64, 6.06, 13.35], [-9.55, 6.07, 13.35], [-7.64, 8.02, 13.35], [-7.64, 4.11, 13.35], [-5.73, 1.97, 13.35], [-8.6, 0.01, 15.0], [-6.69, 3.03, 15.0], [-4.78, 6.06, 15.0], [-6.69, 6.07, 15.0], [-4.78, 8.02, 15.0], [-10.51, 4.11, 15.0], [-8.6, 1.97, 15.0], [-5.73, 0.01, 16.66], [-9.55, 3.03, 16.66], [-7.64, 6.06, 16.66], [-9.55, 6.07, 16.66], [-7.64, 8.02, 16.66], [-7.64, 4.11, 16.66], [-5.73, 1.97, 16.66], [-8.6, 0.01, 18.31], [-6.69, 3.03, 18.31], [-4.78, 6.06, 18.31], [-6.69, 6.07, 18.31], [-4.78, 8.02, 18.31], [-10.51, 4.11, 18.31], [-8.6, 1.97, 18.31], [-5.71, 0.02, 19.92], [-9.55, 3.06, 19.94], [-7.67, 6.05, 19.95], [-9.58, 6.12, 19.98], [-7.66, 8.03, 19.98], [-7.65, 4.1, 19.97], [-5.73, 1.96, 19.95], [-8.54, 0.04, 21.55], [-6.69, 2.96, 21.64], [-4.84, 5.95, 21.54], [-6.72, 6.04, 21.59], [-4.79, 7.94, 21.49], [-10.45, 4.2, 21.62], [-8.59, 2.0, 21.6], [-3.96, 8.31, 23.17], [-9.44, 3.18, 23.17], [-7.54, 6.11, 23.3], [-9.44, 6.33, 23.3], [-7.26, 8.06, 23.34], [-7.56, 4.16, 23.33], [-5.87, 1.72, 23.29], [-1.21, 2.69, 36.33], [-10.48, 2.26, 36.6], [-10.48, 2.26, 34.41], [-1.21, 2.68, 34.23], [-1.22, 2.69, 32.07], [-10.49, 2.26, 32.07], [-10.51, 2.37, 29.9], [-1.35, 2.63, 29.98], [-1.07, 2.73, 27.86], [-10.37, 2.2, 27.69], [-10.76, 2.27, 25.57], [-1.36, 2.65, 25.69], [-2.93, 5.26, 36.33], [-0.73, 4.83, 36.6], [-0.73, 4.83, 34.41], [-2.93, 5.26, 34.23], [-2.94, 5.26, 32.07], [-0.74, 4.83, 32.07], [-0.56, 4.69, 29.91], [-2.8, 5.14, 29.94], [-3.06, 5.37, 27.78], [-0.83, 4.91, 27.72], [-0.7, 4.71, 25.54], [-2.88, 5.34, 25.64], [-0.25, 6.97, 36.33], [-9.52, 6.54, 36.6], [-9.52, 6.54, 34.41], [-0.26, 6.97, 34.23], [-0.26, 6.97, 32.07], [-9.53, 6.54, 32.07], [-9.58, 6.71, 29.91], [-0.4, 6.93, 29.85], [-0.2, 7.01, 27.62], [-9.46, 6.48, 27.62], [-9.78, 6.4, 25.47], [-0.26, 6.91, 25.35], [-3.89, 0.97, 36.33], [-1.69, 0.54, 36.6], [-1.69, 0.54, 34.41], [-3.89, 0.97, 34.23], [-3.9, 0.97, 32.07], [-1.7, 0.54, 32.07], [-1.52, 0.39, 29.9], [-3.81, 0.89, 29.94], [-4.05, 1.14, 27.79], [-1.84, 0.66, 27.81], [-1.71, 0.51, 25.76], [-3.92, 1.03, 25.61], [-5.61, 3.54, 36.33], [-3.41, 3.12, 36.6], [-3.41, 3.11, 34.41], [-5.61, 3.54, 34.23], [-5.62, 3.54, 32.07], [-3.42, 3.11, 32.07], [-3.66, 3.1, 29.96], [-5.77, 3.7, 29.84], [-5.56, 3.44, 27.66], [-3.29, 3.2, 27.9], [-3.49, 3.08, 25.77], [-5.51, 3.65, 25.47], [-7.33, 6.12, 36.33], [-5.13, 5.69, 36.6], [-5.13, 5.69, 34.41], [-7.33, 6.11, 34.23], [-7.34, 6.12, 32.07], [-5.14, 5.69, 32.07], [-4.98, 5.75, 29.96], [-7.31, 6.15, 29.82], [-7.16, 6.18, 27.52], [-5.17, 5.62, 27.73], [-4.94, 5.85, 25.53], [-7.3, 6.13, 25.32], [-4.65, 7.83, 36.33], [-2.45, 7.4, 36.6], [-2.45, 7.4, 34.41], [-4.65, 7.83, 34.23], [-4.66, 7.83, 32.07], [-2.46, 7.4, 32.07], [-2.65, 7.34, 29.92], [-4.68, 7.93, 29.75], [-4.8, 7.79, 27.45], [-2.5, 7.48, 27.71], [-2.19, 7.55, 25.6], [-4.55, 7.93, 25.2], [-8.28, 1.83, 36.33], [-6.08, 1.4, 36.6], [-6.08, 1.4, 34.41], [-8.28, 1.83, 34.23], [-8.29, 1.83, 32.07], [-6.09, 1.4, 32.07], [-6.02, 1.51, 29.93], [-8.28, 1.86, 29.78], [-8.23, 1.81, 27.4], [-6.18, 1.33, 27.68], [-6.19, 1.53, 25.42], [-8.42, 1.89, 25.14], [-10.0, 4.4, 36.33], [-7.8, 3.97, 36.6], [-7.8, 3.97, 34.41], [-10.0, 4.4, 34.23], [-10.01, 4.4, 32.07], [-7.81, 3.97, 32.07], [-7.92, 3.99, 29.92], [-9.93, 4.51, 29.75], [-10.12, 4.38, 27.47], [-7.82, 3.98, 27.63], [-7.58, 3.85, 25.49], [-9.96, 4.29, 25.22], [-10.96, 0.11, 36.33], [-6.85, 8.26, 36.6], [-6.85, 8.26, 34.41], [-10.96, 0.11, 34.23], [-10.97, 0.11, 32.07], [-6.86, 8.26, 32.07], [-6.76, 8.26, 29.92], [-10.79, 0.2, 29.85], [-11.13, 0.09, 27.65], [-6.97, 8.32, 27.65], [-6.8, 8.36, 25.45], [-11.0, 0.02, 25.45]], "largest_force_eV_per_A": 0.121}, "notes_on_the_results": {"warnings": ["The Fermi level has reached r²SCAN's own conduction band, whose carriers hold it back, so the barriers are less sure. The edges are read just behind the relaxed atoms.", "A negative barrier's size isn't reliable, since the edges were corrected after the charge had settled, and the k-mesh misses the band's extremum. It means that there is little or no barrier, and that the other is about the gap."]}, "run_times": ["structure search with the learned potential PET-MAD and D3 (274 atoms): 695 s on 16 vCPUs (AMD EPYC).", "r²SCAN+rVV10 potentials and edges of a bulk crystal in our DFT code (7 atoms): 7 s on 16 vCPUs (AMD EPYC).", "HSE06 band edges of a bulk crystal in our DFT code (7 atoms): 10 s on 16 vCPUs (AMD EPYC).", "r²SCAN+rVV10 relaxation of a slab in our DFT code, 5 runs (120 to 274 atoms): 104 to 2,553 s each on 16 vCPUs (AMD EPYC).", "r²SCAN+rVV10 single point of a slab in our DFT code (274 atoms): 332 s on 60 vCPUs (AMD EPYC).", "r²SCAN+rVV10 single point of a slab in our DFT code, 2 runs (120 to 154 atoms): 155 to 180 s each on 16 vCPUs (AMD EPYC)."]}